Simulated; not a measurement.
{"material": "P4/nmm SrTiN₂(001) on P-4m2 AlInAs₂(001) [zincblende (100)]", "family": "junctions of semiconductors and insulators", "design": {"substrate": "AlInAs2", "film": "SrTiN2", "fit": 1}, "method": "One abrupt interface between two stoichiometric slabs in vacuum, at 0 K, with the film strained to the substrate. Indices are on the axes of each space group's standard setting. Each crystal was relaxed beforehand in r²SCAN+rVV10 in VASP. The learned potential PET-MAD ranked its faces and endings, and with D3 chose the arrangement, and but for magnetic metals and some other magnets set the film's thinning and inner displacements and each slab's far face, which DFT holds as they are. r²SCAN+rVV10 in our DFT code (PAW, 480 eV, dipole correction) relaxed up to 6 Å on each side of the interface, and the same atoms of each slab alone, for up to three pairs of endings. The values are those of the pair with the highest work of separation less the cost of its two cuts, which is the potential's less what the bare slabs gain in DFT. Band edges are those of the unstrained bulk crystals in HSE06, plus any spin–orbit shift from r²SCAN in VASP, lined up by the atoms' potentials in each slab's middle, and followed to the interface along any field there.", "check_against_measurements": {"summary": "The valence offsets were compared with published measurements on 103 pairs, whatever face was measured, and the conduction offsets on 40, many of them derived from measured gaps. They were 0.91 and 0.93 eV off (root mean square). Half of the valence offsets were within 0.38 eV, but 19 missed by over 1 eV, and the worst by 3.9 eV. Sorted afterwards, those with a face that is said to be made neutral by a partly filled plane, or with a warning of a field, did no better than predicting no change, and those with a gap of over 6 eV were about 1.2 eV off. The work and the dipole are unchecked. About a fifth of the library was added after this comparison: most of its magnets, ordered alloys and semimetals, every crystal of over 24 atoms, and those with Pr, Nd or a noble gas.", "properties": {"valence offset": {"bar": "missed, with a mean error in a change of 0.92 eV, against a bar of 0.35 and 1.76 for predicting no change", "least_change_taken_as_resolved": "0.95 eV"}, "conduction offset": {"bar": "missed, with a mean error in a change of 0.70 eV, against a bar of 0.35 and 1.42 for predicting no change", "least_change_taken_as_resolved": "0.95 eV"}}}, "warnings": ["Under this face, AlInAs₂'s ordered cell has planes with unlike shares of In and Al, where a random alloy's are alike. So its bare levels and the values belong to this ordering and ending, and needn't be the alloy's.", "AlInAs₂ is a small ordered cell, which stands for a crystal whose mixed atoms are usually disordered. Its gap and band edges may differ from a random one's by a few tenths of an eV.", "Nothing tests how far the two crystals would react in time, or whether this interface could be grown. Other faces, endings or oxygen contents can give very different values."], "caution": "Some of these results are doubtful; see the notes after them.", "substrate": {"formula": "AlInAs2", "space_group": "P-4m2", "lattice_lengths_A": [4.14, 4.14, 5.898], "face": "(001)", "cells_in_the_ending": 2, "outer_planes_before_relaxing": "In, As₂ at 1.6 Å, Al₂ at 2.9 Å", "on_the_relaxed_bare_face": "each element's outermost atom lies at a depth of 0.0 Å for In, 0.3 Å for As and 1.7 Å for Al", "hse06_gap_eV": 1.4, "r2scan_rvv10_gap_without_spin_orbit_coupling_eV": 1.22, "spin_orbit_coupling_included": true, "bare_ionisation_energy_eV": 4.91, "bare_electron_affinity_eV": 3.52}, "film": {"formula": "SrTiN2", "space_group": "P4/nmm", "lattice_lengths_A": [3.877, 3.877, 7.692], "face": "(001)", "cells_in_the_ending": 1, "outer_planes_before_relaxing": "SrN, Ti at 1.9 Å, N₂ at 2.6 Å", "on_the_relaxed_bare_face": "each element's outermost atom lies at a depth of 0.0 Å for Sr, 0.2 Å for N and 2.1 Å for Ti", "note": "The lattice lengths are the unstrained crystal's, and the bare levels the strained film's.", "hse06_gap_eV": 1.92, "r2scan_rvv10_gap_without_spin_orbit_coupling_eV": 1.15, "spin_orbit_coupling_included": true, "bare_ionisation_energy_eV": 2.59, "bare_electron_affinity_eV": 0.67}, "fit": "5 cells of SrTiN₂(001) on 4 of AlInAs₂(001), with [2-10] along [010], in 68.6 Å² and 184 atoms; the film is strained by −4.5% and −4.5% in the plane and +4.4% along its normal", "values": {"valence_offset_eV": 0.67, "conduction_offset_eV": 1.19, "work_of_separation_J_per_m2": 0.81, "shortest_distance_across_A": 2.12, "interface_dipole_eV": -1.65, "alignment": "staggered (type II), with the lower conduction edge in AlInAs₂ and the higher valence edge in SrTiN₂"}, "standard_errors": {}, "definitions": {"valence_offset_eV": "The film's valence edge less the substrate's.", "conduction_offset_eV": "The film's conduction edge less the substrate's.", "work_of_separation_J_per_m2": "The energy to part the interface into two relaxed slabs, with the film still strained.", "shortest_distance_across_A": "The shortest distance between an atom of the substrate and one of the film.", "interface_dipole_eV": "How far joining raises the film's levels against the substrate's, from where a common vacuum level puts them."}, "search": ["the learned potential PET-MAD, with D3's dispersion, relaxed 32 placings, and has a work of separation of 0.94 J/m² for this one", "AlInAs₂(001) is made neutral by a partly filled outer plane, and ends, before relaxing and in 2 cells of its face, in In, As₂ at 1.6 Å, Al₂ at 2.9 Å", "SrTiN₂ ends, before relaxing and in one cell of its face, in SrN, Ti at 1.9 Å, N₂ at 2.6 Å", "AlInAs₂'s indices are on its ordered cell's axes, and its (001) is the (100) face of its parent zincblende"], "other_endings": [], "bonding": "shortest distance across 2.12 Å (N–In, the film's atom first); contacts within 1.17 times their covalent radii and 0.7 Å of both atoms' shortest: N–In 1.5 per nm² at 2.12 Å, Sr–As 5.8 per nm² at 3.25–3.56 Å, Sr–In 1.5 per nm² at 3.52 Å", "structure": {"cell_A": [[0.0, 8.28, 0.0], [-8.28, 0.0, 0.0], [0.0, 0.0, 60.48]], "symbols": "In As As Al Al As As In In As As Al Al As As In In As As Al Al As As In In As As Al Al As As In In As As Al Al As As In In As As Al Al As As In In As As Al Al As As In In As As Al Al As As In Sr N Ti N N Ti N Sr Sr N Ti N N Ti N Sr Sr N Ti N N Ti N Sr Sr N Ti N N Ti N Sr Sr N Ti N N Ti N Sr Sr N Ti N N Ti N Sr Sr N Ti N N Ti N Sr Sr N Ti N N Ti N Sr Sr N Ti N N Ti N Sr Sr N Ti N N Ti N Sr Sr N Ti N N Ti N Sr Sr N Ti N N Ti N Sr Sr N Ti N N Ti N Sr Sr N Ti N N Ti N Sr Sr N Ti N N Ti N Sr", "substrate_atoms": 64, "positions_from_the_learned_potential_A": [[-0.0, 0.01, 7.38], [-8.28, 5.82, 7.58], [-0.0, 2.47, 7.58], [-6.21, 2.07, 9.01], [-6.21, 6.21, 9.01], [-6.19, 4.14, 10.38], [-2.09, 4.14, 10.38], [0.0, 0.0, 11.98], [0.0, 4.14, 11.98], [0.0, 6.21, 13.58], [0.0, 2.07, 13.58], [-6.21, 2.07, 14.93], [-6.21, 6.21, 14.93], [-6.21, 4.14, 16.28], [-2.07, 4.14, 16.28], [0.0, 0.0, 17.88], [0.0, 4.14, 17.88], [0.0, 6.21, 19.48], [0.0, 2.07, 19.48], [-6.21, 2.07, 20.83], [-6.21, 6.21, 20.83], [-6.21, 4.14, 22.18], [-2.07, 4.14, 22.18], [0.0, 0.0, 23.78], [0.0, 4.14, 23.78], [-0.03, 6.18, 25.48], [-8.25, 2.11, 25.48], [-6.07, 2.04, 26.81], [-6.12, 6.27, 26.78], [-5.85, 4.19, 28.22], [-2.44, 4.1, 28.21], [-0.0, 4.14, 27.56], [-4.14, 4.15, 7.38], [-4.14, 1.68, 7.58], [-4.14, 6.61, 7.58], [-2.07, 6.21, 9.01], [-2.07, 2.07, 9.01], [-2.05, 8.28, 10.38], [-6.23, 8.28, 10.38], [-4.14, 4.14, 11.98], [-4.14, 0.0, 11.98], [-4.14, 2.07, 13.58], [-4.14, 6.21, 13.58], [-2.07, 6.21, 14.93], [-2.07, 2.07, 14.93], [-2.07, 0.0, 16.28], [-6.21, 0.0, 16.28], [-4.14, 4.14, 17.88], [-4.14, 0.0, 17.88], [-4.14, 2.07, 19.48], [-4.14, 6.21, 19.48], [-2.07, 6.21, 20.83], [-2.07, 2.07, 20.83], [-2.07, 0.0, 22.18], [-6.21, 0.0, 22.18], [-4.14, 4.14, 23.78], [-4.14, 0.0, 23.78], [-4.12, 2.05, 25.35], [-4.16, 6.23, 25.34], [-2.21, 6.24, 26.8], [-2.15, 2.02, 26.77], [-1.78, 8.27, 28.18], [-6.48, 0.01, 28.19], [-4.13, 0.01, 29.19], [-5.75, 3.33, 53.1], [-6.58, 0.84, 52.79], [-6.58, 0.85, 50.95], [-7.41, 2.5, 50.22], [-4.93, 1.67, 50.22], [-5.76, 3.33, 49.51], [-5.76, 3.33, 47.66], [-6.58, 0.85, 47.47], [-5.76, 3.33, 44.97], [-6.58, 0.85, 44.78], [-6.58, 0.85, 42.93], [-7.41, 2.5, 42.2], [-4.93, 1.67, 42.21], [-5.76, 3.33, 41.48], [-5.76, 3.33, 39.63], [-6.58, 0.85, 39.44], [-5.76, 3.33, 36.94], [-6.58, 0.85, 36.75], [-6.58, 0.83, 34.88], [-7.4, 2.49, 34.25], [-4.91, 1.63, 34.16], [-5.76, 3.31, 33.5], [-5.75, 3.28, 31.7], [-6.69, 0.87, 31.23], [-2.44, 4.99, 53.1], [-3.27, 2.5, 52.79], [-3.27, 2.5, 50.95], [-4.1, 4.16, 50.22], [-1.62, 3.33, 50.22], [-2.44, 4.99, 49.51], [-2.44, 4.99, 47.66], [-3.27, 2.5, 47.47], [-2.44, 4.99, 44.97], [-3.27, 2.5, 44.78], [-3.27, 2.5, 42.93], [-4.1, 4.16, 42.2], [-1.62, 3.33, 42.21], [-2.44, 4.99, 41.48], [-2.44, 4.99, 39.63], [-3.27, 2.5, 39.44], [-2.44, 4.99, 36.94], [-3.27, 2.5, 36.75], [-3.27, 2.49, 34.89], [-4.1, 4.16, 34.26], [-1.62, 3.32, 34.23], [-2.45, 5.0, 33.49], [-2.45, 5.02, 31.69], [-3.18, 2.65, 31.16], [-4.1, 0.02, 53.1], [-4.93, 5.81, 52.79], [-4.93, 5.81, 50.95], [-5.76, 7.47, 50.22], [-3.27, 6.64, 50.22], [-4.1, 0.02, 49.51], [-4.1, 0.02, 47.66], [-4.93, 5.82, 47.47], [-4.1, 0.02, 44.97], [-4.93, 5.81, 44.78], [-4.93, 5.81, 42.93], [-5.76, 7.47, 42.2], [-3.27, 6.64, 42.21], [-4.1, 0.02, 41.48], [-4.1, 0.02, 39.63], [-4.93, 5.82, 39.44], [-4.1, 0.02, 36.94], [-4.93, 5.81, 36.75], [-4.93, 5.82, 34.89], [-5.74, 7.48, 34.09], [-3.29, 6.68, 34.16], [-4.1, 0.02, 33.34], [-4.1, 0.01, 31.39], [-5.02, 5.65, 31.16], [-0.78, 1.67, 53.1], [-1.62, 7.46, 52.79], [-1.62, 7.47, 50.95], [-2.44, 0.84, 50.22], [-8.24, 0.02, 50.22], [-0.79, 1.67, 49.51], [-0.79, 1.67, 47.66], [-1.62, 7.47, 47.47], [-0.79, 1.68, 44.97], [-1.62, 7.47, 44.78], [-1.62, 7.47, 42.93], [-2.44, 0.84, 42.2], [-8.24, 0.02, 42.21], [-0.79, 1.67, 41.48], [-0.79, 1.67, 39.63], [-1.62, 7.47, 39.44], [-0.79, 1.68, 36.94], [-1.62, 7.47, 36.75], [-1.62, 7.48, 34.88], [-2.47, 0.83, 34.1], [-8.24, 0.01, 34.2], [-0.79, 1.69, 33.46], [-0.79, 1.73, 31.65], [-1.51, 7.43, 31.21], [-7.41, 6.64, 53.1], [-8.24, 4.15, 52.79], [-8.24, 4.16, 50.95], [-0.79, 5.81, 50.22], [-6.59, 4.98, 50.22], [-7.41, 6.64, 49.51], [-7.41, 6.64, 47.66], [-8.24, 4.16, 47.47], [-7.41, 6.64, 44.97], [-8.24, 4.16, 44.78], [-8.24, 4.16, 42.93], [-0.79, 5.81, 42.2], [-6.58, 4.98, 42.21], [-7.41, 6.64, 41.48], [-7.41, 6.64, 39.63], [-8.24, 4.16, 39.44], [-7.41, 6.64, 36.94], [-8.24, 4.16, 36.75], [-8.24, 4.16, 34.91], [-0.81, 5.82, 34.26], [-6.58, 4.99, 34.24], [-7.41, 6.62, 33.46], [-7.42, 6.57, 31.65], [-8.24, 4.15, 31.1]], "relaxed_positions_A": [[-0.0, 0.01, 7.38], [-8.28, 5.82, 7.58], [-0.0, 2.47, 7.58], [-6.21, 2.07, 9.01], [-6.21, 6.21, 9.01], [-6.19, 4.14, 10.38], [-2.09, 4.14, 10.38], [0.0, 0.0, 11.98], [0.0, 4.14, 11.98], [0.0, 6.21, 13.58], [0.0, 2.07, 13.58], [-6.21, 2.07, 14.93], [-6.21, 6.21, 14.93], [-6.21, 4.14, 16.28], [-2.07, 4.14, 16.28], [0.0, 0.0, 17.88], [0.0, 4.14, 17.88], [0.0, 6.21, 19.48], [0.0, 2.07, 19.48], [-6.21, 2.07, 20.83], [-6.21, 6.21, 20.83], [-6.21, 4.14, 22.18], [-2.07, 4.14, 22.18], [0.0, 0.0, 23.78], [0.0, 4.14, 23.78], [-0.03, 6.19, 25.43], [-8.25, 2.09, 25.43], [-6.08, 2.03, 26.78], [-6.14, 6.28, 26.77], [-5.8, 4.18, 28.18], [-2.48, 4.1, 28.17], [0.0, 4.14, 27.79], [-4.14, 4.15, 7.38], [-4.14, 1.68, 7.58], [-4.14, 6.61, 7.58], [-2.07, 6.21, 9.01], [-2.07, 2.07, 9.01], [-2.05, 8.28, 10.38], [-6.23, 8.28, 10.38], [-4.14, 4.14, 11.98], [-4.14, 0.0, 11.98], [-4.14, 2.07, 13.58], [-4.14, 6.21, 13.58], [-2.07, 6.21, 14.93], [-2.07, 2.07, 14.93], [-2.07, 0.0, 16.28], [-6.21, 0.0, 16.28], [-4.14, 4.14, 17.88], [-4.14, 0.0, 17.88], [-4.14, 2.07, 19.48], [-4.14, 6.21, 19.48], [-2.07, 6.21, 20.83], [-2.07, 2.07, 20.83], [-2.07, 0.0, 22.18], [-6.21, 0.0, 22.18], [-4.14, 4.14, 23.78], [-4.14, 0.0, 23.78], [-4.11, 2.05, 25.32], [-4.16, 6.23, 25.32], [-2.19, 6.25, 26.78], [-2.13, 2.0, 26.76], [-1.77, 8.26, 28.17], [-6.48, 0.02, 28.18], [-4.12, 0.01, 29.27], [-5.76, 3.32, 53.1], [-6.59, 0.83, 52.79], [-6.59, 0.84, 50.95], [-7.42, 2.49, 50.22], [-4.94, 1.67, 50.22], [-5.76, 3.32, 49.51], [-5.76, 3.32, 47.66], [-6.59, 0.84, 47.47], [-5.76, 3.32, 44.97], [-6.59, 0.84, 44.78], [-6.59, 0.84, 42.93], [-7.42, 2.49, 42.2], [-4.93, 1.67, 42.21], [-5.76, 3.32, 41.48], [-5.76, 3.32, 39.63], [-6.59, 0.84, 39.44], [-5.76, 3.32, 36.94], [-6.59, 0.84, 36.75], [-6.59, 0.83, 34.9], [-7.41, 2.49, 34.24], [-4.91, 1.63, 34.16], [-5.76, 3.3, 33.5], [-5.76, 3.28, 31.69], [-6.69, 0.86, 31.32], [-2.45, 4.98, 53.1], [-3.28, 2.49, 52.79], [-3.28, 2.49, 50.95], [-4.11, 4.15, 50.22], [-1.62, 3.32, 50.22], [-2.45, 4.98, 49.51], [-2.45, 4.98, 47.66], [-3.28, 2.5, 47.47], [-2.45, 4.98, 44.97], [-3.28, 2.5, 44.78], [-3.28, 2.5, 42.93], [-4.11, 4.15, 42.2], [-1.62, 3.32, 42.21], [-2.45, 4.98, 41.48], [-2.45, 4.98, 39.63], [-3.28, 2.5, 39.44], [-2.45, 4.98, 36.94], [-3.28, 2.5, 36.75], [-3.27, 2.49, 34.9], [-4.11, 4.15, 34.25], [-1.62, 3.32, 34.21], [-2.45, 5.0, 33.5], [-2.45, 5.03, 31.69], [-3.19, 2.64, 31.31], [-4.1, 0.01, 53.1], [-4.93, 5.8, 52.79], [-4.93, 5.81, 50.95], [-5.76, 7.46, 50.22], [-3.28, 6.63, 50.22], [-4.11, 0.01, 49.51], [-4.11, 0.01, 47.66], [-4.93, 5.81, 47.47], [-4.11, 0.01, 44.97], [-4.93, 5.81, 44.78], [-4.93, 5.81, 42.93], [-5.76, 7.46, 42.2], [-3.28, 6.63, 42.21], [-4.11, 0.01, 41.48], [-4.11, 0.01, 39.63], [-4.93, 5.81, 39.44], [-4.11, 0.01, 36.94], [-4.93, 5.81, 36.75], [-4.94, 5.82, 34.9], [-5.74, 7.47, 34.1], [-3.3, 6.68, 34.15], [-4.11, 0.01, 33.38], [-4.11, 0.01, 31.39], [-5.02, 5.66, 31.31], [-0.79, 1.67, 53.1], [-1.62, 7.46, 52.79], [-1.62, 7.46, 50.95], [-2.45, 0.84, 50.22], [-8.25, 0.01, 50.22], [-0.79, 1.67, 49.51], [-0.79, 1.67, 47.66], [-1.62, 7.46, 47.47], [-0.79, 1.67, 44.97], [-1.62, 7.46, 44.78], [-1.62, 7.46, 42.93], [-2.45, 0.84, 42.2], [-8.25, 0.01, 42.21], [-0.79, 1.67, 41.48], [-0.79, 1.67, 39.63], [-1.62, 7.46, 39.44], [-0.79, 1.67, 36.94], [-1.62, 7.46, 36.75], [-1.63, 7.47, 34.9], [-2.47, 0.83, 34.11], [-8.25, 0.01, 34.21], [-0.79, 1.68, 33.48], [-0.79, 1.71, 31.66], [-1.52, 7.45, 31.31], [-7.41, 6.64, 53.1], [-8.25, 4.15, 52.79], [-8.25, 4.15, 50.95], [-0.79, 5.81, 50.22], [-6.59, 4.98, 50.22], [-7.42, 6.64, 49.51], [-7.42, 6.64, 47.66], [-8.24, 4.15, 47.47], [-7.42, 6.64, 44.97], [-8.25, 4.15, 44.78], [-8.25, 4.15, 42.93], [-0.79, 5.81, 42.2], [-6.59, 4.98, 42.21], [-7.42, 6.64, 41.48], [-7.42, 6.64, 39.63], [-8.24, 4.15, 39.44], [-7.42, 6.64, 36.94], [-8.25, 4.15, 36.75], [-8.25, 4.15, 34.92], [-0.81, 5.82, 34.25], [-6.59, 4.98, 34.21], [-7.42, 6.62, 33.48], [-7.42, 6.59, 31.66], [-8.24, 4.15, 31.31]], "largest_force_eV_per_A": 0.057}, "notes_on_the_results": {"warnings": ["AlInAs₂'s bare levels, and so the dipole, are those of its partly filled plane, and may be far from a real surface's. So may the line-up, where the crystals hardly bond.", "The joined cell has rearranged, moving an atom of In in AlInAs₂ by 1.9 Å, and another search could end elsewhere."]}, "run_times": ["structure search with the learned potential PET-MAD and D3 (184 atoms): 285 s on 16 vCPUs (AMD EPYC).", "r²SCAN+rVV10 potentials and edges of a bulk crystal in our DFT code, 2 runs (4 to 8 atoms): 4 to 14 s each on 16 vCPUs (AMD EPYC).", "HSE06 band edges of a bulk crystal in our DFT code, 2 runs (4 to 8 atoms): 4 to 7 s each on 16 vCPUs (AMD EPYC).", "r²SCAN+rVV10 relaxation of a slab in our DFT code, 3 runs (64 to 184 atoms): 62 to 611 s each on 16 vCPUs (AMD EPYC, Intel Xeon).", "r²SCAN+rVV10 single point of a slab in our DFT code (184 atoms): 754 s on 60 vCPUs (Intel Xeon).", "r²SCAN+rVV10 single point of a slab in our DFT code, 2 runs (64 to 120 atoms): 54 to 90 s each on 16 vCPUs (AMD EPYC, Intel Xeon)."]}